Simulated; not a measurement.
{"property": "local vibrational modes of a defect", "host": "polar orthorhombic HfO₂", "formula": "HfO2", "defect": "C on a site of O", "symbol": "C_O", "charge": "-2", "space_group_of_the_host": "Pca2_1", "series": ["Local modes of an atom on a site of O in polar orthorhombic HfO₂", "Local modes of C_O in polar orthorhombic HfO₂, by charge", "Local modes of C_O(-2) across hosts"], "method": "Every value is calculated by DFT, and not measured, in the plane-wave PAW program VASP 6.6.1, and is in the meta-GGA r²SCAN unless it's under another method's name. The cell has 96 sites, on the lattice of r²SCAN in our DFT code, with one mean-value k-point, a cutoff of 500 eV and the PAW files C_GW_new, Hf_sv_GW and O_GW_new. Its charge has a uniform background, and its forces no correction for that. Each run began with a rough one in PBEsol, from neutral atoms, whose mismatch in charge can set off a BRMIX warning there. The form and spin that it starts from were the lowest at this charge in HSE06, in a search of many sites, shapes and spins in our DFT code, on an earlier build, in which this charge is stable for some Fermi levels. That leaves out states whose carrier spreads into the host's bands. Such a search misses a lower form in about 4% of cases. r²SCAN relaxed that start, and moved the light atom (C#1) by ±0.02 Å along three axes. The other force constants began as the perfect supercell's in r²SCAN, with guessed springs for new bonds. Those that a local mode needs were then calculated, by further moves along it, until at least 95% of it lay along calculated moves. That analysis is by our own code. To compare methods, the screened hybrid HSE06 and the GGAs PBEsol and RPBE were each set to relax the defect in that cell, and to move it there along the highest of those modes, up to three (only the highest of a degenerate set), allowing for a small change in their shape. All keep that one lattice. Each method's own would change its values. There is no dispersion term, spin–orbit coupling, temperature or zero-point expansion of the lattice.", "lab_check": "For modes of heavier atoms, r²SCAN passed a check against 45 measured lines in semiconductors, with none in an oxide. It found no mode for one. Its harmonic values of the rest were 2.0% off on average and 9% at worst, and its changes between defects in one host were 8% off, with the right sign in 269 of the 270 that were over 3%. HSE06 was about 2% off, and PBEsol and RPBE 3 to 4% too low. Over both H and heavier atoms, 45 isotope shifts were 4.6% off. Most of the measured lines were read in abstracts, reviews and tables, and no mode in a gap of the host's bands was among them.", "known_error": "In 95 defects in oxides, nitrides and other crystals with wide gaps, a cell of about twice this size changed local modes by 0.5% on average and 2.6% at most, but for one that relaxed otherwise. A 2×2×2 k-mesh changed those of about 120 defects by 0.2% on average and 3% at most. Harder PAW files at 950 eV changed 115 defects' modes by 0.5% on average and 7% at most. Moving every atom changed three defects' by at most 0.2%. A mode near a band's edge can count as local in one cell and not in another, and one can be missed if it's weakly localised, above all in a gap, or if it lies mostly on a displaced neighbour. Under 1,000 cm⁻¹ HSE06's values, which come from its forces, are now and then rough. ", "definitions": "A local mode here lies outside the perfect crystal's phonon bands (over 1% above their top, or in a gap and 2.5% clear of them), and has at least 30% of its kinetic energy on the light atoms and their neighbours. The defect's other atoms may have modes of their own, which are given apart, and only where they were calculated and lie over 2% above the bands. The point group is that of the atoms within about 3 Å of the defect, to 0.05 Å. Modes that it makes degenerate are given as one, at their mean, since the cell's shape and its k-points can split them, and can lower the point group too. Wavenumbers are harmonic unless they're called anharmonic, and are for each element's commonest isotope. Whether a mode shows in infrared absorption or Raman scattering isn't calculated. A light atom's force constants and own wavenumbers are with every other atom held, along its three principal axes, and aren't lines of a spectrum. Its quartiles are those of the wavenumbers among which its kinetic energy along that axis is shared once all atoms move. Inside the host's bands these are rough, since they rest mostly on the perfect crystal's force constants, and are no sharp lines. A small v is a vacancy.", "structure_in_r²SCAN": {"shape": "One C lies on a 4-fold site of O, with 4 Hf at 2.07 to 2.12 Å and 3 O at 2.62 to 2.65 Å.", "point_group": "C1", "atoms_Å": {"C#1": "0.000 0.000 0.000", "Hf#2": "-1.388 -0.898 -1.249", "Hf#3": "-1.051 1.339 1.230", "Hf#4": "1.492 -0.895 1.214", "Hf#5": "1.129 1.310 -1.230"}, "largest_force_left_eV/Å": 0.004}, "electrons_in_r²SCAN": {"net_spin_μB": 0, "least_gap_within_one_spin_at_the_k_point_eV": 3.34, "energies_of_other_net_spins_above_it_unrelaxed_eV": {"2 μB": 3.38}}, "top_of_the_host's_phonon_bands_in_r²SCAN": "786 cm⁻¹, from the force constants of a perfect cell of 144 sites. Those lack the long-range field of the longest longitudinal optical waves, which may lie higher, or in a gap. Without that field a gap among the optical bands can also close, and a mode in it then isn't listed.", "local_modes": [{"r²SCAN_wavenumber_cm⁻¹": 869, "degeneracy": 1, "lies": "11% above the host's phonon bands", "shares_of_its_kinetic_energy": {"C#1": 0.82}, "moves_for_a_longest_of_1": {"C#1": "0.64 0.26 0.72"}, "changes_of_bonds_with_those_moves": {"C#1–Hf#2": 1.0, "C#1–Hf#3": -0.27, "C#1–Hf#4": -0.77}, "isotopes_in_r²SCAN": [{"change": "¹³C in place of ¹²C at C#1", "wavenumber_cm⁻¹": 842, "shift_cm⁻¹": -27.5}], "by_method_cm⁻¹": {"r²SCAN": 869, "HSE06": 870, "PBEsol": 847, "RPBE": 868}, "methods'_range_as_%_of_their_mean": 2.7}], "light_atoms_in_r²SCAN": [{"atom": "C#1", "neighbours_Å": {"Hf#2": 2.072, "Hf#3": 2.1, "Hf#4": 2.121, "Hf#5": 2.122}, "principal_axes": [{"axis": "-0.65 -0.24 -0.72", "force_constant_eV/Å²": 29.6, "own_wavenumber_cm⁻¹": 819, "quartiles_cm⁻¹": [870, 870, 870]}, {"axis": "-0.74 -0.02 0.67", "force_constant_eV/Å²": 22.4, "own_wavenumber_cm⁻¹": 713, "quartiles_cm⁻¹": [630, 780, 780]}, {"axis": "0.18 -0.97 0.17", "force_constant_eV/Å²": 19.8, "own_wavenumber_cm⁻¹": 671, "quartiles_cm⁻¹": [590, 710, 770]}]}], "bonds_by_method_Å": {"mean from C#1 to Hf#2, Hf#3, Hf#4 and Hf#5": {"r²SCAN": 2.104, "HSE06": 2.1, "PBEsol": 2.105, "RPBE": 2.101}}, "host_crystal": {"primitive_cell_Å": ["0.0000 5.0301 0.0000", "0.0000 0.0000 5.0588", "5.2461 0.0000 0.0000"], "supercell_matrices": {"96 sites": [[0, 0, 2], [1, 2, 0], [-2, 0, 1]]}}, "run_times": ["r²SCAN relaxation, force constants and local modes, in VASP, in the small cell (96 atoms): 3,690 s on 16 vCPUs (AMD EPYC).", "HSE06 relaxation and displacements, in VASP, in the small cell (96 atoms): 3,963 s on 32 vCPUs (Intel Xeon).", "PBEsol relaxation and displacements, in VASP, in the small cell (96 atoms): 671 s on 16 vCPUs (AMD EPYC).", "RPBE relaxation and displacements, in VASP, in the small cell (96 atoms): 605 s on 16 vCPUs (AMD EPYC).", "r²SCAN single point at another spin, in VASP, in the small cell (96 atoms): 183 s on 32 vCPUs (AMD EPYC)."]}